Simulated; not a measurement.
{"material": "Pbcn MgTe₂O₅(001) on P4/ncc Sr₃SiO₅(100)", "family": "junctions of semiconductors and insulators", "design": {"substrate": "Sr3SiO5", "film": "MgTe2O5", "fit": 1}, "method": "One abrupt interface between two stoichiometric slabs in vacuum, at 0 K, with the film strained to the substrate. Indices are on the axes of each space group's standard setting. Each crystal was relaxed beforehand in r²SCAN+rVV10 in VASP. The learned potential PET-MAD ranked its faces and endings, and with D3 chose the arrangement, and but for magnetic metals and some other magnets set the film's thinning and inner displacements and each slab's far face, which DFT holds as they are. r²SCAN+rVV10 in our DFT code (PAW, 480 eV, dipole correction) relaxed up to 6 Å on each side of the interface, and the same atoms of each slab alone, for up to three pairs of endings. The values are those of the pair with the highest work of separation less the cost of its two cuts, which is the potential's less what the bare slabs gain in DFT. Band edges are those of the unstrained bulk crystals in HSE06, plus any spin–orbit shift from r²SCAN in VASP, lined up by the atoms' potentials in each slab's middle, and followed to the interface along any field there.", "check_against_measurements": {"summary": "The valence offsets were compared with published measurements on 103 pairs, whatever face was measured, and the conduction offsets on 40, many of them derived from measured gaps. They were 0.91 and 0.93 eV off (root mean square). Half of the valence offsets were within 0.38 eV, but 19 missed by over 1 eV, and the worst by 3.9 eV. Sorted afterwards, those with a face that is said to be made neutral by a partly filled plane, or with a warning of a field, did no better than predicting no change, and those with a gap of over 6 eV were about 1.2 eV off. The work and the dipole are unchecked. About a fifth of the library was added after this comparison: most of its magnets, ordered alloys and semimetals, every crystal of over 24 atoms, and those with Pr, Nd or a noble gas.", "properties": {"valence offset": {"bar": "missed, with a mean error in a change of 0.92 eV, against a bar of 0.35 and 1.76 for predicting no change", "least_change_taken_as_resolved": "0.95 eV"}, "conduction offset": {"bar": "missed, with a mean error in a change of 0.70 eV, against a bar of 0.35 and 1.42 for predicting no change", "least_change_taken_as_resolved": "0.95 eV"}}}, "warnings": ["Only those faces of Sr₃SiO₅ that have small cells were tried, so it may have one of lower energy.", "Only those faces of MgTe₂O₅ that have small cells were tried, so it may have one of lower energy.", "Nothing tests how far the two crystals would react in time, or whether this interface could be grown. Other faces, endings or oxygen contents can give very different values."], "caution": "Some of these results are doubtful; see the notes after them.", "substrate": {"formula": "Sr3SiO5", "space_group": "P4/ncc", "lattice_lengths_A": [6.902, 6.902, 10.787], "face": "(100)", "cells_in_the_ending": 1, "outer_planes_before_relaxing": "Sr₂O₂, O₂ at 0.6 Å, Sr₂Si₂O₂ at 1.3 Å, O₂ at 2.0 Å", "on_the_relaxed_bare_face": "each element's outermost atom lies at a depth of 0.0 Å for Sr, 0.3 Å for O and 1.2 Å for Si", "hse06_gap_eV": 5.61, "r2scan_rvv10_gap_without_spin_orbit_coupling_eV": 4.64, "spin_orbit_coupling_included": true, "bare_ionisation_energy_eV": 4.44, "bare_electron_affinity_eV": -1.17}, "film": {"formula": "MgTe2O5", "space_group": "Pbcn", "lattice_lengths_A": [7.217, 10.587, 5.939], "face": "(001)", "cells_in_the_ending": 1, "outer_planes_before_relaxing": "Te₂O₂, O₂ at 1.1 Å, Mg₂O₂ at 1.5 Å, O₂ at 1.8 Å (the cut goes through a plane of Te₄O₂, and leaves it partly filled, with Te₂O₂)", "on_the_relaxed_bare_face": "each element's outermost atom lies at a depth of 0.0 Å for Te, 0.4 Å for O and 1.6 Å for Mg", "note": "The lattice lengths are the unstrained crystal's, and the bare levels the strained film's.", "hse06_gap_eV": 3.27, "r2scan_rvv10_gap_without_spin_orbit_coupling_eV": 2.68, "spin_orbit_coupling_included": true, "bare_ionisation_energy_eV": 5.02, "bare_electron_affinity_eV": 1.75}, "fit": "1 cell of MgTe₂O₅(001) on 1 of Sr₃SiO₅(100), with [100] along [010], in 74.5 Å² and 220 atoms; the film is strained by +1.9% and −4.4% in the plane and +1.9% along its normal", "values": {"valence_offset_eV": 0.78, "conduction_offset_eV": -1.56, "work_of_separation_J_per_m2": 1.53, "shortest_distance_across_A": 1.91, "interface_dipole_eV": 1.37, "alignment": "straddling (type I), with the lower conduction edge in MgTe₂O₅ and the higher valence edge in MgTe₂O₅"}, "standard_errors": {}, "definitions": {"valence_offset_eV": "The film's valence edge less the substrate's.", "conduction_offset_eV": "The film's conduction edge less the substrate's.", "work_of_separation_J_per_m2": "The energy to part the interface into two relaxed slabs, with the film still strained.", "shortest_distance_across_A": "The shortest distance between an atom of the substrate and one of the film.", "interface_dipole_eV": "How far joining raises the film's levels against the substrate's, from where a common vacuum level puts them."}, "search": ["the learned potential PET-MAD, with D3's dispersion, relaxed 48 placings of 3 pairs of endings, and has a work of separation of 1.60 J/m² for this one", "Sr₃SiO₅ ends, before relaxing and in one cell of its face, in Sr₂O₂, O₂ at 0.6 Å, Sr₂Si₂O₂ at 1.3 Å, O₂ at 2.0 Å", "MgTe₂O₅ ends, before relaxing and in one cell of its face, in Te₂O₂, O₂ at 1.1 Å, Mg₂O₂ at 1.5 Å, O₂ at 1.8 Å (the cut goes through a plane of Te₄O₂, and leaves it partly filled, with Te₂O₂)"], "other_endings": ["in the same DFT with Sr₃SiO₅ ending in Sr, SrO₂ at 1.0 Å, O₂ at 1.4 Å, Sr₂Si₂O₂ at 2.2 Å (the cut goes through a plane of Sr₂O₂, and leaves it partly filled, with Sr), which ranks 0.06 J/m² behind: valence offset +0.40 eV, conduction offset −1.94 eV, dipole +1.74 eV and work of separation 1.51 J/m², with a bare ionisation energy of 3.67 eV for Sr₃SiO₅ and Te–O nearest across (its joined cell's furthest atom, of O, moved 1.48 Å; less sure, for states deep in a bare slab's gap, a rearranged joined cell and the start of a reaction or of mixing)", "in the same DFT with Sr₃SiO₅ ending in Sr₂, O₂ at 1.1 Å, O₂ at 1.4 Å, Sr₂Si₂O₂ at 2.2 Å, which ranks 0.69 J/m² behind: valence offset +0.12 eV, conduction offset −2.22 eV, dipole +2.42 eV and work of separation 0.90 J/m², with a bare ionisation energy of 2.72 eV for Sr₃SiO₅ and Te–O nearest across (its joined cell's furthest atom, of O, moved 0.53 Å; less sure, for states deep in a bare slab's gap)"], "bonding": "shortest distance across 1.91 Å (Te–O, the film's atom first); contacts within 1.17 times their covalent radii and 0.7 Å of both atoms' shortest: Te–O 2.7 per nm² at 1.91 Å, O–Sr 10.7 per nm² at 2.51–2.59 Å", "structure": {"cell_A": [[6.902, 0.0, 0.0], [0.0, 10.787, 0.0], [0.0, 0.0, 56.0]], "symbols": "Sr Sr O O O O Sr Sr Si Si O O O O O O Sr Sr Sr Sr O O O O Sr Sr Si Si O O O O O O Sr Sr Sr Sr O O O O Sr Sr Si Si O O O O O O Sr Sr Sr Sr O O O O Sr Sr Si Si O O O O O O Sr Sr Sr Sr O O O O Sr Sr Si Si O O O O O O Sr Sr Sr Sr O O O O Sr Sr Si Si O O O O O O Sr Sr Te Te O O O O Mg Mg O O O O O O Te Te Te Te O O O O Mg Mg O O O O O O Te Te Te Te O O O O Mg Mg O O O O O O Te Te Te Te O O O O Mg Mg O O O O O O Te Te Te Te O O O O Mg Mg O O O O O O Te Te Te Te O O O O Mg Mg O O O O O O Te Te Te Te O O O O Mg Mg O O O O O O Te Te", "substrate_atoms": 108, "positions_from_the_learned_potential_A": [[2.18, 7.72, 7.13], [4.73, 2.33, 7.13], [4.45, 6.37, 7.56], [2.46, 0.98, 7.57], [2.03, 5.18, 7.48], [4.87, 10.57, 7.49], [0.22, 10.76, 8.46], [6.69, 5.36, 8.46], [3.52, 0.04, 8.36], [3.38, 5.43, 8.36], [0.28, 7.84, 8.37], [6.63, 2.45, 8.38], [4.12, 4.04, 8.81], [2.79, 9.43, 8.81], [2.93, 6.36, 9.64], [3.98, 0.96, 9.64], [2.04, 2.69, 9.5], [4.87, 8.09, 9.49], [1.43, 8.1, 10.55], [5.48, 2.7, 10.55], [0.7, 4.36, 10.71], [6.21, 9.76, 10.71], [5.83, 6.32, 10.99], [1.07, 0.92, 10.99], [3.45, 0.06, 11.86], [3.45, 5.46, 11.86], [6.89, 10.77, 11.78], [0.01, 5.38, 11.78], [3.41, 3.02, 11.85], [3.49, 8.41, 11.85], [1.08, 6.39, 12.51], [5.83, 0.99, 12.51], [6.18, 4.4, 12.86], [0.72, 9.79, 12.86], [1.28, 2.7, 13.07], [5.62, 8.09, 13.07], [2.17, 8.09, 13.96], [4.73, 2.7, 13.96], [4.18, 6.39, 14.16], [2.73, 0.99, 14.16], [2.38, 4.4, 14.52], [4.53, 9.79, 14.52], [0.0, 10.71, 15.24], [0.0, 5.32, 15.24], [3.45, 0.0, 15.24], [3.45, 5.39, 15.24], [0.0, 7.81, 15.24], [0.0, 2.42, 15.24], [4.53, 4.4, 15.96], [2.38, 9.79, 15.96], [2.73, 6.39, 16.32], [4.18, 0.99, 16.32], [2.17, 2.7, 16.52], [4.73, 8.09, 16.52], [1.28, 8.09, 17.41], [5.62, 2.7, 17.41], [0.72, 4.4, 17.61], [6.18, 9.79, 17.61], [5.83, 6.39, 17.97], [1.08, 0.99, 17.97], [3.45, 0.08, 18.69], [3.45, 5.47, 18.69], [0.0, 0.0, 18.69], [0.0, 5.39, 18.69], [3.45, 2.98, 18.69], [3.45, 8.37, 18.69], [1.08, 6.39, 19.42], [5.83, 0.99, 19.42], [6.18, 4.4, 19.77], [0.72, 9.79, 19.77], [1.28, 2.7, 19.97], [5.62, 8.09, 19.97], [2.17, 8.09, 20.86], [4.73, 2.7, 20.86], [4.18, 6.39, 21.07], [2.73, 0.99, 21.07], [2.38, 4.4, 21.42], [4.53, 9.79, 21.42], [0.02, 10.73, 22.08], [6.88, 5.33, 22.08], [3.46, 0.01, 22.15], [3.44, 5.4, 22.15], [6.9, 7.79, 22.09], [0.01, 2.4, 22.09], [4.5, 4.41, 22.92], [2.41, 9.8, 22.92], [2.77, 6.45, 23.21], [4.13, 1.06, 23.21], [2.11, 2.7, 23.43], [4.8, 8.09, 23.42], [1.18, 8.06, 24.31], [5.72, 2.67, 24.31], [0.71, 4.47, 24.25], [6.18, 9.86, 24.25], [5.93, 6.48, 24.94], [0.96, 1.09, 24.93], [3.33, 0.12, 25.54], [3.57, 5.51, 25.54], [6.81, 10.72, 25.49], [0.09, 5.33, 25.49], [3.47, 2.96, 25.62], [3.43, 8.35, 25.63], [1.25, 6.25, 26.2], [5.65, 0.85, 26.19], [6.19, 4.25, 26.42], [0.71, 9.65, 26.41], [0.43, 2.27, 27.47], [6.47, 7.67, 27.46], [6.32, 2.65, 48.87], [0.57, 8.04, 48.87], [0.96, 3.57, 48.51], [5.93, 8.96, 48.5], [6.46, 1.07, 47.86], [0.44, 6.46, 47.87], [1.86, 4.85, 47.28], [5.02, 10.24, 47.28], [1.82, 8.88, 47.68], [5.08, 3.49, 47.67], [3.19, 6.33, 47.04], [3.7, 0.94, 47.04], [4.08, 8.88, 46.18], [2.8, 3.48, 46.18], [2.58, 7.79, 46.07], [4.31, 2.4, 46.07], [0.87, 0.47, 45.95], [6.02, 5.87, 45.95], [6.16, 10.35, 45.64], [0.73, 4.96, 45.64], [0.46, 1.98, 44.89], [6.43, 7.38, 44.89], [1.75, 3.57, 44.44], [5.14, 8.96, 44.44], [1.72, 10.25, 44.46], [5.16, 4.86, 44.47], [3.74, 7.35, 44.04], [3.14, 1.96, 44.04], [2.77, 4.83, 43.2], [4.12, 10.23, 43.21], [4.29, 5.87, 43.0], [2.6, 0.48, 43.0], [6.05, 2.45, 42.9], [0.84, 7.84, 42.9], [0.67, 3.49, 42.69], [6.22, 8.88, 42.69], [6.52, 0.92, 41.89], [0.38, 6.31, 41.9], [1.72, 4.74, 41.43], [5.17, 10.13, 41.43], [1.72, 8.87, 41.43], [5.17, 3.47, 41.43], [3.07, 6.31, 40.98], [3.82, 0.91, 40.97], [4.12, 8.88, 40.18], [2.77, 3.48, 40.18], [2.6, 7.84, 39.97], [4.29, 2.44, 39.97], [0.84, 0.48, 39.87], [6.05, 5.87, 39.87], [6.22, 10.23, 39.66], [0.67, 4.83, 39.66], [0.37, 2.01, 38.87], [6.51, 7.4, 38.87], [1.72, 3.58, 38.41], [5.17, 8.97, 38.41], [1.72, 10.23, 38.41], [5.17, 4.84, 38.41], [3.82, 7.4, 37.95], [3.06, 2.01, 37.95], [2.77, 4.83, 37.15], [4.12, 10.23, 37.15], [4.29, 5.87, 36.95], [2.6, 0.48, 36.95], [6.05, 2.45, 36.84], [0.84, 7.84, 36.84], [0.67, 3.49, 36.64], [6.22, 8.88, 36.63], [6.52, 0.92, 35.84], [0.38, 6.31, 35.85], [1.72, 4.74, 35.38], [5.17, 10.13, 35.38], [1.72, 8.87, 35.38], [5.17, 3.47, 35.38], [3.07, 6.31, 34.93], [3.82, 0.91, 34.92], [4.12, 8.88, 34.13], [2.77, 3.48, 34.13], [2.6, 7.84, 33.92], [4.29, 2.44, 33.92], [0.84, 0.48, 33.82], [6.05, 5.87, 33.82], [6.17, 10.29, 33.58], [0.72, 4.9, 33.58], [0.34, 2.03, 32.92], [6.55, 7.42, 32.93], [1.67, 3.52, 32.37], [5.21, 8.91, 32.38], [1.57, 10.27, 32.18], [5.31, 4.87, 32.18], [3.92, 7.31, 31.98], [2.97, 1.92, 31.97], [2.67, 5.01, 31.1], [4.22, 10.4, 31.1], [4.33, 5.83, 30.81], [2.55, 0.44, 30.81], [5.83, 2.58, 30.77], [1.06, 7.97, 30.77], [0.63, 3.38, 30.48], [6.26, 8.77, 30.49], [6.07, 1.27, 29.38], [0.81, 6.66, 29.38], [1.53, 4.84, 29.51], [5.36, 10.23, 29.51], [2.0, 9.22, 29.71], [4.89, 3.84, 29.71], [4.15, 6.65, 27.73], [2.75, 1.25, 27.73], [4.55, 9.37, 27.95], [2.34, 3.97, 27.95], [3.12, 8.2, 27.52], [3.78, 2.81, 27.52]], "relaxed_positions_A": [[2.18, 7.72, 7.13], [4.73, 2.33, 7.13], [4.45, 6.37, 7.56], [2.46, 0.98, 7.57], [2.03, 5.18, 7.48], [4.87, 10.57, 7.49], [0.22, 10.76, 8.46], [6.69, 5.36, 8.46], [3.52, 0.04, 8.36], [3.38, 5.43, 8.36], [0.28, 7.84, 8.37], [6.63, 2.45, 8.38], [4.12, 4.04, 8.81], [2.79, 9.43, 8.81], [2.93, 6.36, 9.64], [3.98, 0.96, 9.64], [2.04, 2.69, 9.5], [4.87, 8.09, 9.49], [1.43, 8.1, 10.55], [5.48, 2.7, 10.55], [0.7, 4.36, 10.71], [6.21, 9.76, 10.71], [5.83, 6.32, 10.99], [1.07, 0.92, 10.99], [3.45, 0.06, 11.86], [3.45, 5.46, 11.86], [6.89, 10.77, 11.78], [0.01, 5.38, 11.78], [3.41, 3.02, 11.85], [3.49, 8.41, 11.85], [1.08, 6.39, 12.51], [5.83, 0.99, 12.51], [6.18, 4.4, 12.86], [0.72, 9.79, 12.86], [1.28, 2.7, 13.07], [5.62, 8.09, 13.07], [2.17, 8.09, 13.96], [4.73, 2.7, 13.96], [4.18, 6.39, 14.16], [2.73, 0.99, 14.16], [2.38, 4.4, 14.52], [4.53, 9.79, 14.52], [0.0, 10.71, 15.24], [0.0, 5.32, 15.24], [3.45, 0.0, 15.24], [3.45, 5.39, 15.24], [0.0, 7.81, 15.24], [0.0, 2.42, 15.24], [4.53, 4.4, 15.96], [2.38, 9.79, 15.96], [2.73, 6.39, 16.32], [4.18, 0.99, 16.32], [2.17, 2.7, 16.52], [4.73, 8.09, 16.52], [1.28, 8.09, 17.41], [5.62, 2.7, 17.41], [0.72, 4.4, 17.61], [6.18, 9.79, 17.61], [5.83, 6.39, 17.97], [1.08, 0.99, 17.97], [3.45, 0.08, 18.69], [3.45, 5.47, 18.69], [0.0, 0.0, 18.69], [0.0, 5.39, 18.69], [3.45, 2.98, 18.69], [3.45, 8.37, 18.69], [1.08, 6.39, 19.42], [5.83, 0.99, 19.42], [6.18, 4.4, 19.77], [0.72, 9.79, 19.77], [1.28, 2.7, 19.97], [5.62, 8.09, 19.97], [2.17, 8.09, 20.86], [4.73, 2.7, 20.86], [4.18, 6.39, 21.07], [2.73, 0.99, 21.07], [2.38, 4.4, 21.42], [4.53, 9.79, 21.42], [0.02, 10.72, 22.07], [6.88, 5.33, 22.07], [3.46, 0.01, 22.15], [3.44, 5.41, 22.15], [6.9, 7.79, 22.1], [0.0, 2.4, 22.1], [4.49, 4.42, 22.93], [2.41, 9.81, 22.93], [2.77, 6.46, 23.21], [4.14, 1.06, 23.21], [2.1, 2.69, 23.41], [4.8, 8.08, 23.41], [1.18, 8.06, 24.3], [5.72, 2.66, 24.3], [0.73, 4.47, 24.25], [6.17, 9.87, 24.25], [5.95, 6.48, 24.94], [0.95, 1.09, 24.94], [3.32, 0.11, 25.52], [3.58, 5.5, 25.52], [6.8, 10.72, 25.49], [0.1, 5.32, 25.49], [3.46, 2.95, 25.64], [3.44, 8.34, 25.64], [1.25, 6.24, 26.21], [5.65, 0.84, 26.21], [6.19, 4.25, 26.41], [0.71, 9.64, 26.41], [0.43, 2.25, 27.46], [6.47, 7.65, 27.45], [6.32, 2.67, 48.89], [0.57, 8.06, 48.9], [0.96, 3.59, 48.53], [5.93, 8.98, 48.53], [6.46, 1.09, 47.88], [0.44, 6.48, 47.89], [1.86, 4.87, 47.31], [5.03, 10.26, 47.31], [1.82, 8.9, 47.7], [5.08, 3.51, 47.69], [3.19, 6.35, 47.07], [3.7, 0.96, 47.06], [4.08, 8.9, 46.2], [2.8, 3.5, 46.2], [2.58, 7.81, 46.1], [4.31, 2.42, 46.09], [0.87, 0.49, 45.97], [6.02, 5.89, 45.98], [6.16, 10.37, 45.66], [0.73, 4.98, 45.66], [0.46, 2.0, 44.92], [6.43, 7.4, 44.92], [1.75, 3.59, 44.47], [5.14, 8.98, 44.47], [1.72, 10.27, 44.49], [5.16, 4.88, 44.49], [3.74, 7.37, 44.07], [3.14, 1.98, 44.07], [2.77, 4.85, 43.23], [4.12, 10.25, 43.23], [4.29, 5.9, 43.03], [2.6, 0.5, 43.02], [6.05, 2.47, 42.92], [0.84, 7.86, 42.92], [0.67, 3.51, 42.71], [6.22, 8.9, 42.71], [6.52, 0.94, 41.92], [0.38, 6.33, 41.92], [1.72, 4.76, 41.46], [5.17, 10.15, 41.46], [1.72, 8.89, 41.46], [5.17, 3.49, 41.46], [3.07, 6.33, 41.0], [3.82, 0.93, 41.0], [4.12, 8.9, 40.2], [2.77, 3.5, 40.2], [2.6, 7.86, 40.0], [4.29, 2.46, 40.0], [0.84, 0.5, 39.89], [6.05, 5.89, 39.9], [6.22, 10.25, 39.69], [0.67, 4.85, 39.69], [0.37, 2.03, 38.89], [6.51, 7.42, 38.89], [1.72, 3.6, 38.43], [5.17, 8.99, 38.43], [1.72, 10.26, 38.43], [5.17, 4.87, 38.44], [3.82, 7.42, 37.97], [3.06, 2.03, 37.98], [2.77, 4.85, 37.18], [4.12, 10.25, 37.18], [4.29, 5.9, 36.97], [2.6, 0.5, 36.97], [6.05, 2.47, 36.87], [0.84, 7.86, 36.87], [0.67, 3.51, 36.66], [6.22, 8.9, 36.66], [6.52, 0.94, 35.87], [0.38, 6.33, 35.87], [1.72, 4.76, 35.41], [5.17, 10.15, 35.41], [1.72, 8.89, 35.41], [5.17, 3.49, 35.4], [3.07, 6.33, 34.95], [3.82, 0.93, 34.95], [4.12, 8.9, 34.15], [2.77, 3.5, 34.15], [2.6, 7.86, 33.95], [4.29, 2.46, 33.94], [0.84, 0.5, 33.84], [6.05, 5.89, 33.84], [6.17, 10.32, 33.61], [0.72, 4.93, 33.6], [0.34, 2.05, 32.97], [6.55, 7.44, 32.97], [1.68, 3.54, 32.4], [5.21, 8.94, 32.4], [1.57, 10.31, 32.21], [5.32, 4.92, 32.21], [3.91, 7.32, 32.02], [2.98, 1.92, 32.02], [2.69, 5.01, 31.11], [4.2, 10.4, 31.11], [4.34, 5.86, 30.84], [2.55, 0.46, 30.84], [5.84, 2.61, 30.77], [1.05, 8.01, 30.77], [0.64, 3.39, 30.53], [6.25, 8.79, 30.53], [6.08, 1.29, 29.41], [0.81, 6.69, 29.41], [1.55, 4.85, 29.51], [5.34, 10.24, 29.51], [1.94, 9.29, 29.73], [4.95, 3.9, 29.73], [4.15, 6.62, 27.71], [2.75, 1.23, 27.71], [4.56, 9.33, 27.97], [2.33, 3.94, 27.97], [3.13, 8.18, 27.52], [3.77, 2.79, 27.52]], "largest_force_eV_per_A": 0.076}, "notes_on_the_results": {"warnings": ["MgTe₂O₅'s bare levels, and so the dipole, are those of its partly filled plane, and may be far from a real surface's. So may the line-up, where the crystals hardly bond.", "The joined cell has rearranged, moving an atom of O in MgTe₂O₅ by 1.6 Å, and another search could end elsewhere.", "The crystals have begun to react or mix, and the values include that. These atoms have lost at least half of their shortest bonds to their own crystal, and are bonded to the other: 2 O of MgTe₂O₅ (from Mg to Sr)."]}, "run_times": ["structure search with the learned potential PET-MAD and D3 (220 atoms): 777 s on 16 vCPUs (AMD EPYC).", "r²SCAN+rVV10 potentials and edges of a bulk crystal in our DFT code, 2 runs (32 to 36 atoms): 8 to 10 s each on 16 vCPUs (AMD EPYC).", "HSE06 band edges of a bulk crystal in our DFT code, 2 runs (32 to 36 atoms): 8 to 12 s each on 60 vCPUs (AMD EPYC).", "r²SCAN+rVV10 relaxation of a slab in our DFT code, 7 runs (108 to 220 atoms): 47 to 1,812 s each on 16 vCPUs (AMD EPYC, Intel Xeon).", "r²SCAN+rVV10 single point of a slab in our DFT code, 7 runs (108 to 220 atoms): 60 to 362 s each on 16 vCPUs (Intel Xeon)."]}